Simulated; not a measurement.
{"reaction": "CoCp(CO) + HCl → CoHCpCl(CO)", "what": "Oxidative addition in the gas: the metal inserts into the Cl–H bond of HCl.", "abbreviations": {"Cp": "cyclopentadienyl, C5H5"}, "about": "One reaction of two uncharged molecules in the gas. The first is a precursor for atomic layer or chemical vapour deposition, a fragment of one or the product of its earlier exchanges, and the other a co-reactant, etchant, by-product or radical that it may meet. Such reactions run where doses overlap, and are only analogues of those on a surface. The reaction was listed by rule, so the same pair may react faster in another way, and its molecules may never have been made. Each is taken as a monomer, though some, such as BH3 and many of Al's, dimerise. Formulas show which atoms are joined, and no multiple bonds.", "method": {"program": "PySCF 2.15.1, in Gaussian basis sets with density fitting. Elements beyond Kr have scalar-relativistic core potentials, and lighter ones no relativity.", "search": "The learned potential OrbMol-v2 searched each molecule's shapes, conformers and spins. It sought the path from random guesses with the bonds half made, and by drawing the free molecules together, and followed each saddle down on both sides. Isomers of one complex are taken to interconvert freely.", "structures": "The lowest few forms of each molecule and the lowest path's saddles were relaxed in ωB97X-D3(BJ), in def2-TZVP with def2-SVP on C and H. So were that path's intermediates, and the reactants' complex and the deepest one where the potential binds them by over 34 kJ/mol, in one whole spin. That functional also gave the harmonic vibrations (by finite differences), the dipoles, the Mayer bond orders and the Hirshfeld charges, whose free atoms are spherical, spin-restricted Hartree–Fock ones. A structure that is marked as repeated is ωB97X-V's instead, as are its vibrations.", "energies": "Single points on those structures in def2-TZVPD, with no counterpoise correction. ωB97M-V is the main method, and each molecule has the spin that is lowest in it. Open shells are unrestricted, and so is a singlet saddle, pair's complex or molecule with a partly filled d shell, where ωB97X-D3(BJ) finds that lower. Those states were tested for stability only in that functional, from which the others start. The d⁰ molecules of Cr, Ru and Os were tested too, unless a doubt says otherwise, but are taken as open shells only where all four functionals prefer that by 8 kJ/mol or more, since exact exchange favours it. Other singlet molecules are restricted and untested. r²SCAN has no exact exchange, and usually puts barriers too low. Spin–orbit coupling is left out, but for the levels of free O, OH and halogen atoms, which are from separate first-order PBE0 runs in our DFT code.", "CCSD(T)": "On restricted Hartree–Fock orbitals with a frozen core, in def2-TZVPP, plus MP2's change on going to def2-QZVPP. It isn't extrapolated to a complete basis. Transition metals' outer s and p shells, and the d shells of Ga to Br and In to I, are correlated in these valence bases with no counterpoise correction, which overbinds their saddles and complexes (by up to 26 kJ/mol, or 39%, in a few tests in MP2).", "thermal_terms": "Ideal gases at 1 bar, of rigid rotors with unscaled harmonic vibrations, each in one conformer. The entropy of modes under about 100 cm⁻¹ is damped by Grimme's formula. All the methods share these terms.", "rates": "Transition-state theory from the free reactants over each saddle, with Eckart's tunnelling. That is in series with their meeting, as hard spheres 5 Å across, and with the products' parting, by detailed balance with such a meeting (or for a single product, with its falling apart at kT/h). They're forward rates, in the limit of high pressure, with any complex in a steady state. An error of 10 kJ/mol changes one eightfold at 300 °C. The shared entropies' error can be tenfold too, and isn't in the spread."}, "known_errors": ["Against measurements on small molecules, ωB97M-V missed three of our five marks. Its reaction enthalpies are off by 7 kJ/mol on average (8%) in 27 cases with no transition metal, which passed, and by 20 (24%) in 14 with one, which missed. Its 16 rates of abstraction are off threefold on average, which passed. Its 12 other rates are off twentyfold, and their changes between like cases by 106%, which missed. The worst are its only two of transition metals: Ti(NMe2)4 with NH3 is ten million times too slow, for no known reason, and Fe(CO)4 with H2, which changes spin, 20,000 times too fast. Its 20 activation energies are off by 7 kJ/mol (42%), which missed. In that order CCSD(T), which lacks that Ti case, is off by 6%, 16%, elevenfold, eightfold and 21%. Four more cases have no calculated rate. Nearly all the rates are of silanes and germanes, and none is of Mo, W, Ru, Rh or Ir, nor of an exchange between centres, a silylation, an addition to an oxo or a transfer of O.", "DFT refines only the potential's lowest saddle for a stage, unless that fails. "], "molecules": {"CoCp(CO)": {"spin": "triplet", "charges_e": ["Co +0.15"], "dipole_D": 1.0, "symmetry_number": 1}, "HCl": {"spin": "singlet", "reacting_bonds": ["Cl–H 1.28 Å, order 0.99"], "charges_e": ["Cl -0.13"], "dipole_D": 1.26, "symmetry_number": 1}, "CoHCpCl(CO)": {"spin": "singlet", "reacting_bonds": ["Co–Cl 2.20 Å, order 0.93", "Co–H 1.44 Å, order 0.82"], "charges_e": ["Co +0.06"], "dipole_D": 5.25, "symmetry_number": 1}}, "the_parted_bond_in_the_product": "Cl–H 2.57 Å, order 0.02", "reaction_enthalpy_at_298_K_kJ_mol": {"ωB97M-V": -49.0, "PW6B95-D3(BJ)": -40.8, "PBE0-D3(BJ)": -41.8, "r²SCAN-D4": -95.0, "CCSD(T)": -100.9, "range": "60.1 kJ/mol, 92% of their mean size", "signs": "agree"}, "of_which_zero_point_kJ_mol": 12.7, "reaction_entropy_at_298_K_J_mol_K": -159.8, "ωB97M-V_reaction_free_energy_at_1_bar_kJ_mol": {"100 °C": 10.8, "200 °C": 27.0, "300 °C": 43.1, "400 °C": 59.2}, "paths": [{"whole_spin": "singlet", "tries": 80, "path": "The lowest found. A lower one may exist.", "stages": [{"repeated": "So it was repeated in ωB97X-V, which gave any structure and vibrations here.", "no_saddle_in_DFT": "On the potential the free reactants can fall together into the product with no barrier. ωB97X-V single points at 22 places on that approach, from +69 to -51 kJ/mol over those molecules in their lowest spins (with the zero of the first run), rise by 10 kJ/mol, so there may be a barrier of up to about that, but a search from their top found no saddle of this reaction."}]}, {"whole_spin": "triplet", "tries": 144, "path": "The lowest found. A lower one may exist.", "stages": [{"saddle_between": "the reactants' complex and the product, by descents in DFT", "imaginary_mode_cm-1": "610i", "enthalpy_over_the_free_reactants_at_298_K_kJ_mol": {"ωB97M-V": 38.7, "PW6B95-D3(BJ)": 38.1, "PBE0-D3(BJ)": 33.0, "r²SCAN-D4": 9.7, "range": "29.0 kJ/mol, 97% of their mean size", "signs": "agree"}, "of_which_zero_point_kJ_mol": -1.1, "entropy_at_298_K_J_mol_K": -130.6, "parting": ["Cl–H 1.82 Å, order 0.22"], "forming": ["Co–Cl 2.27 Å, order 0.79", "Co–H 1.49 Å, order 0.62"], "charge_on_the_first_reactants_atoms_e": 0.2, "spin_on_them": 2.02, "structure_Å": "Co 0.00 0.00 0.00; C -0.41 -1.37 1.66; H -0.95 -1.09 2.56; C -0.98 -1.95 0.49; H -2.04 -2.12 0.31; C 0.07 -2.18 -0.44; H -0.05 -2.58 -1.45; C 1.30 -1.79 0.17; H 2.29 -1.87 -0.27; C 1.01 -1.31 1.48; H 1.73 -0.94 2.21; C 1.25 1.44 0.14; O 1.98 2.28 0.33; Cl -1.84 0.99 -0.89; H -0.89 0.99 0.66"}]}], "doubts": ["A single product has to lose its energy in collisions, so at a reactor's low pressure the rate can be far lower, or the product may fall apart in another way.", "Some of these results are doubtful; see the notes after them."], "notes_on_the_results": {"doubts": ["CCSD(T) is unsure for CoHCpCl(CO), whose T1 diagnostic is 0.047.", "In ωB97X-D3(BJ) CoHCpCl(CO) has a triplet form at least 48 kJ/mol lower, in which a new C–H bond has formed and a ligand has left the Co, so it may not last.", "A stage of the singlet path has no saddle in DFT, and its rate takes that stage to be no bottleneck.", "The rate is the singlet path's, which the reactants in their lowest spins can reach only by a change of spin. That crossing wasn't calculated, and can make it far slower."]}, "run_times": ["search over shapes, conformers and spins, with the learned potential OrbMol-v2, 3 runs (2 to 15 atoms): 10 to 96 s each on 4 vCPUs (AMD EPYC, Intel Xeon).", "ωB97X-D3(BJ) relaxations and vibrations, and single points in four functionals, in PySCF, 2 runs (13 to 15 atoms): 1,400 to 2,414 s each on 8 vCPUs (AMD EPYC, Intel Xeon).", "ωB97X-D3(BJ) relaxations and vibrations, and single points in four functionals, in PySCF (2 atoms): 8 s on 4 vCPUs (AMD EPYC).", "search for a reaction's path, with the learned potential OrbMol-v2, 3 runs (15 atoms): 275 to 371 s each on 16 vCPUs (AMD EPYC, Intel Xeon).", "ωB97X-D3(BJ) single points along a path, and a saddle search from its top, in PySCF (15 atoms): 10,379 s on 8 vCPUs (AMD EPYC).", "ωB97X-V single points along a path, and a saddle search from its top, in PySCF (15 atoms): 10,371 s on 32 vCPUs (AMD EPYC).", "ωB97X-D3(BJ) saddle search and vibrations, and single points in four functionals, in PySCF (15 atoms): 4,463 s on 8 vCPUs (AMD EPYC).", "CCSD(T) in a triple-zeta basis, and MP2 in that and a quadruple-zeta one, in PySCF, 2 runs (13 to 15 atoms): 4,557 to 19,295 s each on 32 vCPUs (AMD EPYC, Intel Xeon).", "CCSD(T) in a triple-zeta basis, and MP2 in that and a quadruple-zeta one, in PySCF (2 atoms): 4 s on 4 vCPUs (AMD EPYC)."]}